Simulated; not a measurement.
{"formula": "Y5Ni19", "space_group": "R-3m", "property": "magnetocrystalline anisotropy and orbital moments", "method": {"name": "r²SCAN with spin–orbit coupling, in the projected form, by second variation, summed by tetrahedra, without the spins' canting", "program": "dft", "known_error": "On 20 ferromagnetic metals in our tests, given their measured structures and orders, it had the measured easy direction for 16 and the anisotropy constant within a factor of two for 10, but another order can reverse its sign. r²SCAN has no unique form for spins that can tilt. On 60 random magnets with small cells, in the DFT code but with smearing, older PAW data and coarser k-meshes, the spin–orbit part in its multicollinear form, which we trust less, differed from the projected form's by a median of 21%, and had the other sign for 6."}, "notes": ["These values belong to the calculated collinear order, which may well not be the real one, and another order would have others.", "The anisotropy is for 0 K, and includes the dipolar energy. We haven't tested the orbital moments against measurements.", "An element's sites are numbered as they come in the structure."], "caution": "The crystal's structure or ground state is in some doubt; see the notes after the results.", "structure": {"cell": {"a": 4.884, "c": 47.657}, "sites": [["Y", "3a", 0, 0, 0], ["Y", "6c", 0, 0, 0.0783], ["Y", "6c", 0, 0, 0.1516], ["Ni", "3b", 0, 0, 0.5], ["Ni", "6c", 0, 0, 0.2508], ["Ni", "6c", 0, 0, 0.3333], ["Ni", "6c", 0, 0, 0.4157], ["Ni", "18h", 0.1663, 0.8337, 0.2101], ["Ni", "18h", 0.1666, 0.8334, 0.2924]], "relaxed_in": "r²SCAN", "starting_structure": "a guess, made by putting other elements into another crystal's structure, and relaxing or resizing it with learned potentials"}, "values": {"anisotropy_constant_MJ_per_m3": 0.045, "anisotropy_energy_meV_per_magnetic_atom": 0.0051, "easy_axis": "c", "direction_is_clear_of_the_k_point_error": true, "spin_magnetisation_T": 0.19, "orbital_moments_μB": {"spins along c": {"Y1": -0.004, "Y2": -0.005, "Y3": -0.002, "Ni1": 0.012, "Ni2": 0.02, "Ni3": 0.02, "Ni4": 0.022, "Ni5": 0.019, "Ni6": 0.037}, "spins along a": {"Y1": -0.004, "Y2": -0.004, "Y3": -0.003, "Ni1": 0.01, "Ni2": 0.027, "Ni3": 0.029, "Ni4": 0.03, "Ni5": 0.019, "Ni6": 0.033}}}, "ground_state": {"method": "r²SCAN", "program": "dft", "energy_above_hull_meV_per_atom": 0, "magnetic_order": "ferromagnetic", "kind_of_order_is_decided_in_this_method": false}, "notes_on_the_results": {"notes": ["Spin–orbit coupling is added to the collinear state by second variation. In r²SCAN the spin moments within atomic spheres are Y1 −0.07, Y2 −0.07, Y3 −0.06, Ni1 0.17, Ni2 0.36, Ni3 0.37, Ni4 0.38, Ni5 0.28, Ni6 0.49 μB.", "The easy axis is c. Spins at right angles to it, along a, cost 0.0051 meV per magnetic atom more, so K = 0.045 MJ/m³, to within about 0.021 from the k-points and how they are summed.", "In meV per magnetic atom, the energy along a less that along c is made of +0.0072 from spin–orbit coupling in second variation with smearing, −0.0024 from removing the smearing and +0.0003 from the dipolar fields between the atoms (without a sample's shape). Half the change in each element's spin–orbit energy is Y −0.0003, Ni +0.0078. That splits what two elements cause together equally between them, and would add up to the first part if second order were exact.", "Orbital moments are means over a site's atoms, projected on orthogonalised (Löwdin) atomic orbitals, in second variation, and positive where parallel to the atom's spin.", "The anisotropy field 2|K|/M would be 0.58 T and the hardness 1.23, but no field, magnetic hardness or energy product is given as a value where μ₀M is under 0.2 T.", "The dipolar part is summed over the spin density of the run without spin–orbit coupling. It leaves out each atom's field on itself, taking an atom to be all the points that lie nearest to it.", "In its projected form, r²SCAN sees the spin density only along the direction that is being tested, so a tilt of the spins away from that direction has no exchange field. Symmetry lets the spins cant when they lie along some of these directions. The projected form leaves out the energy of that canting, which can exceed the whole anisotropy, and reverse its sign.", "The finest k-mesh has 1,024 points. The directions' energies are summed on it by tetrahedra, which have no smearing but converge more slowly with the k-mesh. The density, the spin and orbital moments and the elements' shares have a Gaussian smearing of 0.1 eV. The PAW data and the cutoff, of 528 eV, are the defaults of the DFT code.", "The remaining notes are on the crystal's structure and ground state.", "The magnetic order is undecided, since the lowest states are too close to rank with confidence. DFT often gives a metal weak moments that the real one lacks, so this one's may not be real."]}, "run_times": {"this_property": ["r²SCAN single point (24 atoms, 128 k-points, spin-polarised): 43 s on 8 vCPUs (Intel Xeon).", "NumPy and SciPy, dipolar sum over the spin density: 15 s on 8 vCPUs (Intel Xeon).", "r²SCAN single point with force-theorem magnetic anisotropy, continued from the converged state, 2 runs (24 atoms, 128 k-points, spin-polarised): 2.0 min and 7.0 min (1,024-point k-mesh for the non-self-consistent bands) on 8 vCPUs (Intel Xeon).", "Together these used 80 vCPU-minutes."]}}